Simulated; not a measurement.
{"material": "Pa-3 RuTe₂(111) on R-3c Al₂O₃(0001)", "family": "junctions of semiconductors and insulators", "design": {"substrate": "Al2O3", "film": "RuTe2", "fit": 1}, "method": "One abrupt interface between two stoichiometric slabs in vacuum, at 0 K, with the film strained to the substrate. Indices are on the axes of each space group's standard setting. Each crystal was relaxed beforehand in r²SCAN+rVV10 in VASP. The learned potential PET-MAD ranked its faces and endings, and with D3 chose the arrangement, and but for magnetic metals and some other magnets set the film's thinning and inner displacements and each slab's far face, which DFT holds as they are. r²SCAN+rVV10 in our DFT code (PAW, 480 eV, dipole correction) relaxed up to 6 Å on each side of the interface, and the same atoms of each slab alone, for up to three pairs of endings. The values are those of the pair with the highest work of separation less the cost of its two cuts, which is the potential's less what the bare slabs gain in DFT. Band edges are those of the unstrained bulk crystals in HSE06, plus any spin–orbit shift from r²SCAN in VASP, lined up by the atoms' potentials in each slab's middle, and followed to the interface along any field there.", "check_against_measurements": {"summary": "The valence offsets were compared with published measurements on 103 pairs, whatever face was measured, and the conduction offsets on 40, many of them derived from measured gaps. They were 0.91 and 0.93 eV off (root mean square). Half of the valence offsets were within 0.38 eV, but 19 missed by over 1 eV, and the worst by 3.9 eV. Sorted afterwards, those with a face that is said to be made neutral by a partly filled plane, or with a warning of a field, did no better than predicting no change, and those with a gap of over 6 eV were about 1.2 eV off. The work and the dipole are unchecked. About a fifth of the library was added after this comparison: most of its magnets, ordered alloys and semimetals, every crystal of over 24 atoms, and those with Pr, Nd or a noble gas.", "properties": {"valence offset": {"bar": "missed, with a mean error in a change of 0.92 eV, against a bar of 0.35 and 1.76 for predicting no change", "least_change_taken_as_resolved": "0.95 eV"}, "conduction offset": {"bar": "missed, with a mean error in a change of 0.70 eV, against a bar of 0.35 and 1.42 for predicting no change", "least_change_taken_as_resolved": "0.95 eV"}}}, "known_limit": "Our DFT code often warns that a k-mesh, which is shifted off Γ, lacks the crystal's symmetry. For 107 bulk crystals with that warning, the HSE06 gaps were within 0.1 eV of VASP's. Its effect on the slabs is untested.", "warnings": ["Nothing tests how far the two crystals would react in time, or whether this interface could be grown. Other faces, endings or oxygen contents can give very different values."], "caution": "Some of these results are doubtful; see the notes after them.", "substrate": {"formula": "Al2O3", "space_group": "R-3c", "lattice_lengths_A": [4.749, 4.749, 12.952], "face": "(0001)", "cells_in_the_ending": 1, "outer_planes_before_relaxing": "Al, O₃ at 0.8 Å, Al at 1.7 Å, Al at 2.2 Å", "on_the_relaxed_bare_face": "each element's outermost atom lies at a depth of 0.0 Å for Al and 0.2 Å for O", "hse06_gap_eV": 8.2, "r2scan_rvv10_gap_without_spin_orbit_coupling_eV": 7.18, "spin_orbit_coupling_included": false, "bare_ionisation_energy_eV": 7.6, "bare_electron_affinity_eV": -0.59}, "film": {"formula": "RuTe2", "space_group": "Pa-3", "lattice_lengths_A": [6.417, 6.417, 6.417], "face": "(111)", "cells_in_the_ending": 1, "outer_planes_before_relaxing": "Te₃, Te at 0.9 Å, Ru₄ at 1.4 Å, Te at 1.8 Å", "on_the_relaxed_bare_face": "each element's outermost atom lies at a depth of 0.0 Å for Te and 1.1 Å for Ru", "note": "The lattice lengths are the unstrained crystal's, and the bare levels the strained film's.", "hse06_gap_eV": 0.7, "r2scan_rvv10_gap_without_spin_orbit_coupling_eV": 0.26, "spin_orbit_coupling_included": true, "bare_ionisation_energy_eV": 5.87, "bare_electron_affinity_eV": 5.17}, "fit": "1 cell of RuTe₂(111) on 4 of Al₂O₃(0001), with [10-1] along [1-210], in 78.1 Å² and 232 atoms; the film is strained by +4.7% and +4.7% in the plane and −2.8% along its normal", "values": {"valence_offset_eV": 0.67, "conduction_offset_eV": -6.82, "work_of_separation_J_per_m2": 0.58, "shortest_distance_across_A": 2.79, "interface_dipole_eV": -1.06, "alignment": "straddling (type I), with the lower conduction edge in RuTe₂ and the higher valence edge in RuTe₂"}, "standard_errors": {}, "definitions": {"valence_offset_eV": "The film's valence edge less the substrate's.", "conduction_offset_eV": "The film's conduction edge less the substrate's.", "work_of_separation_J_per_m2": "The energy to part the interface into two relaxed slabs, with the film still strained.", "shortest_distance_across_A": "The shortest distance between an atom of the substrate and one of the film.", "interface_dipole_eV": "How far joining raises the film's levels against the substrate's, from where a common vacuum level puts them."}, "search": ["the learned potential PET-MAD, with D3's dispersion, relaxed 64 placings of 2 pairs of endings, and has a work of separation of 0.79 J/m² for this one", "Al₂O₃ ends, before relaxing and in one cell of its face, in Al, O₃ at 0.8 Å, Al at 1.7 Å, Al at 2.2 Å", "RuTe₂ ends, before relaxing and in one cell of its face, in Te₃, Te at 0.9 Å, Ru₄ at 1.4 Å, Te at 1.8 Å"], "other_endings": ["in the same DFT with RuTe₂ ending in Te, Te₂ at 0.9 Å, Te at 1.9 Å, Ru₄ at 2.3 Å (the cut goes through a plane of Te₃, and leaves it partly filled, with Te), which ranks 0.06 J/m² behind: valence offset +0.72 eV, conduction offset −6.78 eV, dipole −1.03 eV and work of separation 0.61 J/m², with a bare ionisation energy of 5.86 eV for RuTe₂ and Te–Al nearest across (its joined cell's furthest atom, of Te, moved 2.76 Å; less sure, for next to no gap in the joined cell, states deep in a bare slab's gap, a rearranged joined cell and a rearranged bare slab)"], "bonding": "shortest distance across 2.79 Å (Te–Al, the film's atom first); contacts within 1.17 times their covalent radii and 0.7 Å of both atoms' shortest: Te–Al 5.1 per nm² at 2.79–2.90 Å", "structure": {"cell_A": [[9.498, 0.0, 0.0], [-4.749, 8.226, 0.0], [0.0, 0.0, 51.84]], "symbols": "Al O O O Al Al O O O Al Al O O O Al Al O O O Al Al O O O Al Al O O O Al Al O O O Al Al O O O Al Al O O O Al Al O O O Al Al O O O Al Al O O O Al Al O O O Al Al O O O Al Al O O O Al Al O O O Al Al O O O Al Al O O O Al Al O O O Al Al O O O Al Al O O O Al Al O O O Al Al O O O Al Al O O O Al Al O O O Al Al O O O Al Al O O O Al Al O O O Al Al O O O Al Al O O O Al Al O O O Al Al O O O Al Te Te Te Te Ru Ru Ru Ru Te Te Te Te Te Te Te Te Ru Ru Ru Ru Te Te Te Te Te Te Te Te Ru Ru Ru Ru Te Te Te Te Te Te Te Te Ru Ru Ru Ru Te Te Te Te Te Te Te Te Ru Ru Ru Ru Te Te Te Te Te Te Te Te Ru Ru Ru Ru Te Te Te Te", "substrate_atoms": 160, "positions_from_the_learned_potential_A": [[0.0, 2.74, 6.73], [0.8, 1.27, 6.92], [0.87, 4.17, 6.92], [3.07, 2.78, 6.92], [2.37, 1.37, 7.81], [7.12, 4.11, 8.07], [1.64, 0.09, 9.07], [3.85, 1.37, 9.07], [1.63, 2.65, 9.07], [0.0, 2.74, 9.95], [2.37, 1.37, 10.4], [0.73, 4.0, 11.25], [-1.45, 2.74, 11.25], [0.73, 1.48, 11.25], [2.37, 4.11, 12.09], [0.0, 2.74, 12.57], [1.65, 2.85, 13.41], [-0.92, 4.11, 13.41], [4.02, 1.26, 13.41], [2.37, 1.37, 14.24], [0.0, 0.0, 14.73], [3.1, 2.63, 15.57], [0.92, 1.37, 15.57], [3.1, 0.11, 15.57], [-0.0, 2.74, 16.4], [2.37, 1.37, 16.89], [-0.73, 1.48, 17.72], [1.45, 2.74, 17.72], [-0.73, 4.0, 17.72], [2.37, 4.11, 18.6], [0.0, 2.74, 19.06], [0.75, 1.26, 19.89], [0.9, 4.13, 19.89], [3.1, 2.83, 19.89], [2.37, 1.37, 20.93], [-4.74, 8.22, 21.18], [1.58, 0.08, 22.06], [3.88, 1.32, 22.06], [1.66, 2.71, 22.04], [0.0, 2.74, 22.43], [-2.37, 6.86, 6.73], [-1.57, 5.38, 6.92], [3.25, 0.06, 6.92], [0.7, 6.89, 6.92], [0.0, 5.48, 7.81], [4.75, 8.23, 8.07], [-0.74, 4.2, 9.07], [1.48, 5.48, 9.07], [-0.74, 6.76, 9.07], [-2.37, 6.85, 9.95], [-0.0, 5.48, 10.4], [-1.65, 8.11, 11.25], [-3.83, 6.85, 11.25], [-1.65, 5.6, 11.25], [-0.0, 8.23, 12.09], [-2.37, 6.85, 12.57], [-0.73, 6.97, 13.41], [-3.29, 8.23, 13.41], [1.65, 5.37, 13.41], [-0.0, 5.48, 14.24], [-2.37, 4.11, 14.73], [0.73, 6.74, 15.57], [-1.45, 5.48, 15.57], [0.73, 4.22, 15.57], [-2.37, 6.85, 16.4], [0.0, 5.48, 16.89], [-3.1, 5.6, 17.72], [-0.92, 6.85, 17.72], [-3.1, 8.11, 17.72], [4.75, 0.0, 18.6], [-2.38, 6.86, 19.07], [-1.63, 5.38, 19.9], [3.28, 0.01, 19.9], [0.72, 6.95, 19.89], [-0.0, 5.49, 20.93], [-2.37, 4.13, 21.18], [-0.8, 4.21, 22.06], [1.51, 5.43, 22.04], [-0.72, 6.82, 22.06], [-2.37, 6.86, 22.55], [4.75, 2.74, 6.73], [5.55, 1.27, 6.92], [5.62, 4.17, 6.92], [7.82, 2.78, 6.92], [7.12, 1.37, 7.81], [2.37, 4.11, 8.07], [6.39, 0.09, 9.07], [8.6, 1.37, 9.07], [6.38, 2.65, 9.07], [4.75, 2.74, 9.95], [7.12, 1.37, 10.4], [5.48, 4.0, 11.25], [3.29, 2.74, 11.25], [5.48, 1.48, 11.25], [7.12, 4.11, 12.09], [4.75, 2.74, 12.57], [6.4, 2.85, 13.41], [3.83, 4.11, 13.41], [8.77, 1.26, 13.41], [7.12, 1.37, 14.24], [4.75, 0.0, 14.73], [7.85, 2.63, 15.57], [5.67, 1.37, 15.57], [7.85, 0.11, 15.57], [4.75, 2.74, 16.4], [7.12, 1.37, 16.89], [4.02, 1.48, 17.72], [6.2, 2.74, 17.72], [4.02, 4.0, 17.72], [-2.37, 4.11, 18.6], [4.75, 2.75, 19.06], [5.49, 1.27, 19.88], [5.65, 4.13, 19.89], [7.85, 2.84, 19.88], [7.12, 1.37, 20.88], [-0.01, 8.22, 21.18], [6.33, 0.09, 22.0], [8.63, 1.33, 22.0], [6.41, 2.7, 22.0], [4.75, 2.74, 22.43], [2.38, 6.86, 6.73], [3.18, 5.38, 6.92], [8.0, 0.06, 6.92], [5.45, 6.89, 6.92], [4.75, 5.48, 7.81], [0.0, 8.23, 8.07], [4.01, 4.2, 9.07], [6.23, 5.48, 9.07], [4.01, 6.76, 9.07], [2.37, 6.85, 9.95], [4.75, 5.48, 10.4], [3.1, 8.11, 11.25], [0.92, 6.85, 11.25], [3.1, 5.6, 11.25], [4.75, 8.23, 12.09], [2.37, 6.85, 12.57], [4.02, 6.97, 13.41], [1.45, 8.23, 13.41], [6.4, 5.37, 13.41], [4.75, 5.48, 14.24], [2.37, 4.11, 14.73], [5.48, 6.74, 15.57], [3.29, 5.48, 15.57], [5.48, 4.22, 15.57], [2.37, 6.85, 16.4], [4.75, 5.48, 16.89], [1.65, 5.6, 17.72], [3.83, 6.85, 17.72], [1.65, 8.11, 17.72], [4.75, 8.22, 18.6], [2.37, 6.85, 19.06], [3.12, 5.38, 19.89], [8.03, 0.01, 19.88], [5.47, 6.94, 19.9], [4.75, 5.49, 20.93], [2.37, 4.11, 21.17], [3.95, 4.2, 22.04], [6.27, 5.44, 22.06], [4.04, 6.82, 22.06], [2.38, 6.85, 22.43], [3.21, 6.42, 45.1], [3.94, 2.26, 45.1], [-0.02, 3.73, 45.11], [-2.37, 6.88, 44.42], [2.38, 4.12, 43.99], [-2.26, 4.2, 43.87], [4.76, 8.12, 43.87], [4.65, 0.07, 43.87], [7.14, 1.39, 43.62], [1.15, 2.03, 42.69], [1.19, 6.25, 42.69], [4.82, 4.11, 42.69], [3.55, 0.72, 41.69], [-1.15, 4.83, 41.69], [4.76, 6.84, 41.69], [7.14, 1.39, 40.81], [-2.36, 6.87, 40.4], [2.39, 6.88, 40.4], [4.76, 2.76, 40.4], [0.01, 2.75, 40.4], [2.39, 4.13, 39.99], [5.95, 4.8, 39.07], [1.19, 0.7, 39.07], [0.02, 6.88, 39.07], [-1.18, 3.45, 38.12], [3.58, 7.55, 38.12], [4.76, 1.38, 38.12], [2.38, 4.13, 37.21], [7.13, 1.39, 36.8], [2.39, 1.39, 36.8], [0.01, 5.5, 36.79], [4.76, 5.5, 36.8], [-2.36, 6.87, 36.39], [1.2, 7.55, 35.47], [5.94, 3.44, 35.47], [0.02, 1.4, 35.47], [3.57, 6.19, 34.52], [3.58, 2.07, 34.52], [0.01, 4.12, 34.52], [-2.36, 6.87, 33.61], [2.38, 4.13, 33.19], [-2.36, 4.13, 33.2], [0.01, 0.02, 33.19], [4.76, 0.01, 33.19], [7.13, 1.39, 32.79], [1.2, 2.06, 31.87], [1.19, 6.19, 31.86], [4.77, 4.14, 31.86], [3.57, 0.71, 30.92], [-1.17, 4.81, 30.92], [4.76, 6.87, 30.91], [7.13, 1.39, 30.0], [-2.36, 6.87, 29.61], [2.38, 6.85, 29.59], [4.74, 2.77, 29.59], [0.03, 2.76, 29.6], [2.38, 4.13, 29.18], [5.95, 4.82, 28.29], [1.2, 0.7, 28.29], [0.01, 6.87, 28.29], [-1.13, 3.49, 27.32], [3.59, 7.49, 27.32], [4.7, 1.4, 27.32], [2.39, 4.13, 26.37], [7.14, 1.38, 26.09], [2.3, 1.36, 26.13], [0.03, 5.58, 26.13], [4.82, 5.44, 26.13], [-2.37, 6.86, 25.4], [1.52, 7.36, 24.98], [5.63, 3.26, 24.97], [0.01, 1.76, 24.98]], "relaxed_positions_A": [[0.0, 2.74, 6.73], [0.8, 1.27, 6.92], [0.87, 4.17, 6.92], [3.07, 2.78, 6.92], [2.37, 1.37, 7.81], [7.12, 4.11, 8.07], [1.64, 0.09, 9.07], [3.85, 1.37, 9.07], [1.63, 2.65, 9.07], [0.0, 2.74, 9.95], [2.37, 1.37, 10.4], [0.73, 4.0, 11.25], [-1.45, 2.74, 11.25], [0.73, 1.48, 11.25], [2.37, 4.11, 12.09], [0.0, 2.74, 12.57], [1.65, 2.85, 13.41], [-0.92, 4.11, 13.41], [4.02, 1.26, 13.41], [2.37, 1.37, 14.24], [0.0, 0.0, 14.73], [3.1, 2.63, 15.57], [0.92, 1.37, 15.57], [3.1, 0.11, 15.57], [0.0, 2.74, 16.4], [2.37, 1.37, 16.89], [-0.73, 1.48, 17.72], [1.45, 2.74, 17.72], [-0.73, 4.0, 17.72], [2.37, 4.11, 18.57], [0.0, 2.74, 19.03], [0.74, 1.27, 19.9], [0.9, 4.11, 19.9], [3.11, 2.83, 19.9], [2.37, 1.36, 20.91], [-4.73, 8.21, 21.16], [1.57, 0.09, 22.07], [3.88, 1.3, 22.07], [1.69, 2.7, 22.05], [0.01, 2.76, 22.31], [-2.37, 6.86, 6.73], [-1.57, 5.38, 6.92], [3.25, 0.06, 6.92], [0.7, 6.89, 6.92], [0.0, 5.48, 7.81], [4.75, 8.23, 8.07], [-0.74, 4.2, 9.07], [1.48, 5.48, 9.07], [-0.74, 6.76, 9.07], [-2.37, 6.85, 9.95], [-0.0, 5.48, 10.4], [-1.65, 8.11, 11.25], [-3.83, 6.85, 11.25], [-1.65, 5.6, 11.25], [0.0, 8.23, 12.09], [-2.37, 6.85, 12.57], [-0.73, 6.97, 13.41], [-3.29, 8.23, 13.41], [1.65, 5.37, 13.41], [0.0, 5.48, 14.24], [-2.37, 4.11, 14.73], [0.73, 6.74, 15.57], [-1.45, 5.48, 15.57], [0.73, 4.22, 15.57], [-2.37, 6.85, 16.4], [0.0, 5.48, 16.89], [-3.1, 5.6, 17.72], [-0.92, 6.85, 17.72], [-3.1, 8.11, 17.72], [4.75, 0.0, 18.56], [-2.37, 6.86, 19.05], [-1.63, 5.39, 19.9], [3.28, 0.01, 19.9], [0.73, 6.95, 19.9], [-0.01, 5.49, 20.91], [-2.37, 4.13, 21.16], [-0.81, 4.22, 22.07], [1.5, 5.42, 22.05], [-0.71, 6.82, 22.07], [-2.37, 6.86, 22.48], [4.75, 2.74, 6.73], [5.55, 1.27, 6.92], [5.62, 4.17, 6.92], [7.82, 2.78, 6.92], [7.12, 1.37, 7.81], [2.37, 4.11, 8.07], [6.39, 0.09, 9.07], [8.6, 1.37, 9.07], [6.38, 2.65, 9.07], [4.75, 2.74, 9.95], [7.12, 1.37, 10.4], [5.48, 4.0, 11.25], [3.29, 2.74, 11.25], [5.48, 1.48, 11.25], [7.12, 4.11, 12.09], [4.75, 2.74, 12.57], [6.4, 2.85, 13.41], [3.83, 4.11, 13.41], [8.77, 1.26, 13.41], [7.12, 1.37, 14.24], [4.75, 0.0, 14.73], [7.85, 2.63, 15.57], [5.67, 1.37, 15.57], [7.85, 0.11, 15.57], [4.75, 2.74, 16.4], [7.12, 1.37, 16.89], [4.02, 1.48, 17.72], [6.2, 2.74, 17.72], [4.02, 4.0, 17.72], [-2.37, 4.11, 18.56], [4.75, 2.75, 19.03], [5.49, 1.28, 19.9], [5.65, 4.12, 19.9], [7.86, 2.84, 19.9], [7.12, 1.37, 20.87], [-0.02, 8.22, 21.16], [6.32, 0.09, 22.02], [8.63, 1.32, 22.02], [6.42, 2.7, 22.02], [4.74, 2.74, 22.31], [2.38, 6.86, 6.73], [3.18, 5.38, 6.92], [8.0, 0.06, 6.92], [5.45, 6.89, 6.92], [4.75, 5.48, 7.81], [0.0, 8.23, 8.07], [4.01, 4.2, 9.07], [6.23, 5.48, 9.07], [4.01, 6.76, 9.07], [2.37, 6.85, 9.95], [4.75, 5.48, 10.4], [3.1, 8.11, 11.25], [0.92, 6.85, 11.25], [3.1, 5.6, 11.25], [4.75, 8.23, 12.09], [2.37, 6.85, 12.57], [4.02, 6.97, 13.41], [1.45, 8.23, 13.41], [6.4, 5.37, 13.41], [4.75, 5.48, 14.24], [2.37, 4.11, 14.73], [5.48, 6.74, 15.57], [3.29, 5.48, 15.57], [5.48, 4.22, 15.57], [2.37, 6.85, 16.4], [4.75, 5.48, 16.89], [1.65, 5.6, 17.72], [3.83, 6.85, 17.72], [1.65, 8.11, 17.72], [4.75, 8.22, 18.56], [2.37, 6.85, 19.03], [3.12, 5.39, 19.9], [8.02, -0.0, 19.9], [5.48, 6.95, 19.9], [4.76, 5.49, 20.91], [2.38, 4.11, 21.16], [3.94, 4.22, 22.05], [6.26, 5.43, 22.07], [4.06, 6.82, 22.07], [2.38, 6.84, 22.32], [3.2, 6.41, 45.03], [3.94, 2.25, 45.03], [-0.02, 3.72, 45.04], [-2.37, 6.87, 44.35], [2.38, 4.11, 43.92], [-2.27, 4.19, 43.8], [4.76, 8.12, 43.8], [4.65, 0.06, 43.8], [7.13, 1.38, 43.56], [1.15, 2.02, 42.62], [1.18, 6.25, 42.62], [4.82, 4.1, 42.62], [3.54, 0.71, 41.62], [-1.15, 4.82, 41.62], [4.76, 6.84, 41.62], [7.13, 1.38, 40.75], [-2.37, 6.86, 40.33], [2.38, 6.87, 40.34], [4.76, 2.75, 40.33], [0.01, 2.75, 40.33], [2.38, 4.12, 39.92], [5.95, 4.8, 39.01], [1.18, 0.7, 39.0], [0.01, 6.87, 39.0], [-1.18, 3.44, 38.05], [3.58, 7.55, 38.06], [4.75, 1.38, 38.05], [2.38, 4.12, 37.14], [7.13, 1.38, 36.73], [2.38, 1.39, 36.73], [0.01, 5.49, 36.73], [4.76, 5.49, 36.73], [-2.37, 6.87, 36.32], [1.2, 7.54, 35.4], [5.93, 3.44, 35.4], [0.01, 1.39, 35.4], [3.57, 6.18, 34.45], [3.58, 2.06, 34.45], [0.01, 4.12, 34.45], [-2.37, 6.87, 33.54], [2.38, 4.12, 33.13], [-2.37, 4.13, 33.13], [0.01, 0.01, 33.12], [4.76, 0.01, 33.13], [7.13, 1.38, 32.72], [1.2, 2.06, 31.8], [1.18, 6.18, 31.8], [4.76, 4.13, 31.8], [3.57, 0.7, 30.85], [-1.17, 4.81, 30.85], [4.75, 6.86, 30.85], [7.13, 1.38, 29.94], [-2.37, 6.86, 29.54], [2.38, 6.85, 29.52], [4.74, 2.76, 29.53], [0.03, 2.75, 29.53], [2.38, 4.12, 29.09], [5.95, 4.81, 28.23], [1.19, 0.69, 28.23], [0.01, 6.87, 28.23], [-1.12, 3.49, 27.26], [3.59, 7.48, 27.26], [4.68, 1.39, 27.27], [2.38, 4.12, 26.26], [7.13, 1.38, 26.0], [2.29, 1.31, 26.04], [-0.01, 5.6, 26.04], [4.86, 5.45, 26.04], [-2.37, 6.87, 25.38], [1.43, 7.42, 24.88], [5.69, 3.29, 24.88], [0.0, 1.68, 24.89]], "largest_force_eV_per_A": 0.04}, "notes_on_the_results": {"warnings": ["Alone, the slab of RuTe₂ has states deep in its gap, as a face that isn't fully reconstructed does. Its bare levels, the dipole and the work may therefore be far from a real surface's, and so may the line-up where the crystals hardly bond.", "The joined cell has next to no gap in r²SCAN, so the offsets depend on how the states there are filled."]}, "run_times": ["structure search with the learned potential PET-MAD and D3 (232 atoms): 656 s on 16 vCPUs (AMD EPYC).", "r²SCAN+rVV10 potentials and edges of a bulk crystal in our DFT code, 2 runs (10 to 12 atoms): 8 to 9 s each on 16 vCPUs (AMD EPYC).", "HSE06 band edges of a bulk crystal in our DFT code, 2 runs (10 to 12 atoms): 16 to 20 s each on 16 vCPUs (Intel Xeon).", "r²SCAN+rVV10 relaxation of a slab in our DFT code, 5 runs (72 to 232 atoms): 85 to 825 s each on 16 vCPUs (AMD EPYC, Intel Xeon).", "r²SCAN+rVV10 single point of a slab in our DFT code, 2 runs (232 atoms): 534 to 537 s each on 60 vCPUs (AMD EPYC, Intel Xeon).", "r²SCAN+rVV10 single point of a slab in our DFT code, 3 runs (72 to 160 atoms): 115 to 270 s each on 16 vCPUs (AMD EPYC, Intel Xeon)."]}